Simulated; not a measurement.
{"series": "Ordered monolayers: R = dodecyl; R–SO₃H → RSO₃* + ½ H₂", "what_changes": "the face", "about": "These values are gathered from the members' own records, and the series may have further members that aren't given here. A pair of members is compared in the methods that have both. The methods disagree on it if two put it in opposite orders, each by more than any stated margin, and it's otherwise too close to tell if one is within that margin. Signs are counted likewise. A percentage is null where the mean size is within the margin. Agreement between methods doesn't show that they're right.", "quantities": [{"quantity": "the energy of the equation, per molecule, in eV", "methods_and_checks": ["Plane-wave PAW DFT in VASP 6.6.1, at 0 K with no vibrations. rev-vdW-DF2 relaxed the structures, and r²SCAN+rVV10, optB88-vdW and BEEF-vdW are single points on those. Each member's value is that of its density nearest to close packing, of up to three, leaving out any so crowded that a sparser layer is over 0.1 eV lower per molecule and lower even per area, and if possible any with an unbound molecule. Its note gives that density, which also moves its values. These calculations missed our marks against measured monolayers, as their changes of work function are off by 69 to 87%, mostly too negative, and their energies are unchecked. A second, harder search of 55 random layers found a packing over 0.1 eV lower for 3 of them, by up to 0.3 eV (16%). It moved their changes of work function, which depend strongly on the packing, by about 0.14 eV (12%) on average, and by up to 1.6 eV."], "members": [{"member": "bare Ag(111)", "note": "At 4.63 molecules per nm².", "rev-vdW-DF2": -1.73, "r²SCAN+rVV10": -2.08, "optB88-vdW": -2.3, "BEEF-vdW": -1.23}, {"member": "bare Al(111)", "note": "At 4.84 molecules per nm². This slab is thin: in single points with six more planes, three layers bound 0.05 to 0.14 eV (3 to 4%) more weakly, and their changes of work function were up to 0.1 eV (8%) more negative.", "rev-vdW-DF2": -2.92, "r²SCAN+rVV10": -2.99, "optB88-vdW": -3.51, "BEEF-vdW": -2.41}, {"member": "bare Au(111)", "note": "At 4.58 molecules per nm².", "rev-vdW-DF2": -1.07, "r²SCAN+rVV10": -1.28, "optB88-vdW": -1.6, "BEEF-vdW": -0.54}, {"member": "bare Co(0001)", "note": "At 4.76 molecules per nm².", "rev-vdW-DF2": -2.19, "r²SCAN+rVV10": -2.33, "optB88-vdW": -2.75, "BEEF-vdW": -1.48}, {"member": "bare Cu(100)", "note": "At 4.51 molecules per nm².", "rev-vdW-DF2": -2.31, "r²SCAN+rVV10": -2.67, "optB88-vdW": -2.85, "BEEF-vdW": -1.88}, {"member": "bare Cu(111)", "note": "At 4.55 molecules per nm².", "rev-vdW-DF2": -1.91, "r²SCAN+rVV10": -2.23, "optB88-vdW": -2.48, "BEEF-vdW": -1.4}, {"member": "bare Ir(111)", "note": "At 4.49 molecules per nm². ", "rev-vdW-DF2": -1.86, "r²SCAN+rVV10": -2.14, "optB88-vdW": -2.37, "BEEF-vdW": -1.27}, {"member": "bare Mo(110)", "note": "At 4.77 molecules per nm². ", "rev-vdW-DF2": -3.47, "r²SCAN+rVV10": -3.74, "optB88-vdW": -3.99, "BEEF-vdW": -2.88}, {"member": "bare Ni(111)", "note": "At 4.81 molecules per nm².", "rev-vdW-DF2": -2.0, "r²SCAN+rVV10": -2.36, "optB88-vdW": -2.57, "BEEF-vdW": -1.5}, {"member": "bare NiAl(110)", "note": "At 4.33 molecules per nm².", "rev-vdW-DF2": -2.76, "r²SCAN+rVV10": -2.78, "optB88-vdW": -3.35, "BEEF-vdW": -2.41}, {"member": "bare Pt(111)", "note": "At 5.00 molecules per nm². One of the face's Pt has moved by 1.0 Å under the layer, and the values include that change of the face.", "rev-vdW-DF2": -1.3, "r²SCAN+rVV10": -1.6, "optB88-vdW": -1.87, "BEEF-vdW": -0.57}, {"member": "bare Ru(0001)", "note": "At 4.54 molecules per nm².", "rev-vdW-DF2": -2.75, "r²SCAN+rVV10": -3.12, "optB88-vdW": -3.23, "BEEF-vdW": -1.99}, {"member": "bare RuAl(110)", "note": "At 3.99 molecules per nm².", "rev-vdW-DF2": -2.56, "r²SCAN+rVV10": -2.68, "optB88-vdW": -3.08, "BEEF-vdW": -2.0}, {"member": "bare Ta(110)", "note": "At 4.35 molecules per nm². ", "rev-vdW-DF2": -3.38, "r²SCAN+rVV10": -3.61, "optB88-vdW": -3.9, "BEEF-vdW": -3.02}, {"member": "bare TiN(100)", "note": "At 4.48 molecules per nm².", "rev-vdW-DF2": -3.55, "r²SCAN+rVV10": -3.92, "optB88-vdW": -4.19, "BEEF-vdW": -3.02}, {"member": "bare W(110)", "note": "At 4.72 molecules per nm². ", "rev-vdW-DF2": -3.43, "r²SCAN+rVV10": -3.69, "optB88-vdW": -3.93, "BEEF-vdW": -2.83}], "agreement": {"margin": 0.1, "all methods": {"on_each_member's_sign": {"agree": 16, "disagree": 0}, "on_each_pair's_order": {"agree": 102, "disagree": 3, "too_close_to_tell": 15}}, "r²SCAN+rVV10 against rev-vdW-DF2": {"on_each_member's_sign": {"agree": 16, "disagree": 0}, "on_each_pair's_order": {"agree": 107, "disagree": 1, "too_close_to_tell": 12}, "mean_difference": -0.252, "mean_absolute_difference_as_percent_of_the_mean_size": 10.3, "mean_absolute_difference_in_changes_between_members_as_percent_of_their_mean_size": 13.9}, "optB88-vdW against rev-vdW-DF2": {"on_each_member's_sign": {"agree": 16, "disagree": 0}, "on_each_pair's_order": {"agree": 111, "disagree": 0, "too_close_to_tell": 9}, "mean_difference": -0.549, "mean_absolute_difference_as_percent_of_the_mean_size": 22.4, "mean_absolute_difference_in_changes_between_members_as_percent_of_their_mean_size": 5.1}, "BEEF-vdW against rev-vdW-DF2": {"on_each_member's_sign": {"agree": 16, "disagree": 0}, "on_each_pair's_order": {"agree": 106, "disagree": 0, "too_close_to_tell": 14}, "mean_difference": 0.547, "mean_absolute_difference_as_percent_of_the_mean_size": 22.4, "mean_absolute_difference_in_changes_between_members_as_percent_of_their_mean_size": 14.6}}}, {"quantity": "the change of work function, in eV", "methods_and_checks": ["Plane-wave PAW DFT in VASP 6.6.1, at 0 K with no vibrations. rev-vdW-DF2 relaxed the structures, and r²SCAN+rVV10, optB88-vdW and BEEF-vdW are single points on those. Each member's value is that of its density nearest to close packing, of up to three, leaving out any so crowded that a sparser layer is over 0.1 eV lower per molecule and lower even per area, and if possible any with an unbound molecule. Its note gives that density, which also moves its values. These calculations missed our marks against measured monolayers, as their changes of work function are off by 69 to 87%, mostly too negative, and their energies are unchecked. A second, harder search of 55 random layers found a packing over 0.1 eV lower for 3 of them, by up to 0.3 eV (16%). It moved their changes of work function, which depend strongly on the packing, by about 0.14 eV (12%) on average, and by up to 1.6 eV."], "members": [{"member": "bare Ag(111)", "note": "At 4.63 molecules per nm².", "rev-vdW-DF2": -1.12, "r²SCAN+rVV10": -1.05, "optB88-vdW": -1.12, "BEEF-vdW": -0.87}, {"member": "bare Al(111)", "note": "At 4.84 molecules per nm². This slab is thin: in single points with six more planes, three layers bound 0.05 to 0.14 eV (3 to 4%) more weakly, and their changes of work function were up to 0.1 eV (8%) more negative.", "rev-vdW-DF2": -1.99, "r²SCAN+rVV10": -2.11, "optB88-vdW": -1.94, "BEEF-vdW": -1.9}, {"member": "bare Au(111)", "note": "At 4.58 molecules per nm².", "rev-vdW-DF2": -1.46, "r²SCAN+rVV10": -1.31, "optB88-vdW": -1.42, "BEEF-vdW": -1.2}, {"member": "bare Co(0001)", "note": "At 4.76 molecules per nm².", "rev-vdW-DF2": -0.8, "r²SCAN+rVV10": -0.78, "optB88-vdW": -0.74, "BEEF-vdW": -0.59}, {"member": "bare Cu(100)", "note": "At 4.51 molecules per nm².", "rev-vdW-DF2": -1.17, "r²SCAN+rVV10": -1.19, "optB88-vdW": -1.18, "BEEF-vdW": -0.97}, {"member": "bare Cu(111)", "note": "At 4.55 molecules per nm².", "rev-vdW-DF2": -1.45, "r²SCAN+rVV10": -1.5, "optB88-vdW": -1.42, "BEEF-vdW": -1.26}, {"member": "bare Ir(111)", "note": "At 4.49 molecules per nm². ", "rev-vdW-DF2": -1.99, "r²SCAN+rVV10": -1.96, "optB88-vdW": -1.93, "BEEF-vdW": -1.8}, {"member": "bare Mo(110)", "note": "At 4.77 molecules per nm². ", "rev-vdW-DF2": -3.09, "r²SCAN+rVV10": -3.18, "optB88-vdW": -3.06, "BEEF-vdW": -2.9}, {"member": "bare Ni(111)", "note": "At 4.81 molecules per nm².", "rev-vdW-DF2": -0.51, "r²SCAN+rVV10": -0.36, "optB88-vdW": -0.47, "BEEF-vdW": -0.3}, {"member": "bare NiAl(110)", "note": "At 4.33 molecules per nm².", "rev-vdW-DF2": -1.4, "r²SCAN+rVV10": -1.5, "optB88-vdW": -1.39, "BEEF-vdW": -1.33}, {"member": "bare Pt(111)", "note": "At 5.00 molecules per nm². One of the face's Pt has moved by 1.0 Å under the layer, and the values include that change of the face.", "rev-vdW-DF2": -2.48, "r²SCAN+rVV10": -2.42, "optB88-vdW": -2.43, "BEEF-vdW": -2.25}, {"member": "bare Ru(0001)", "note": "At 4.54 molecules per nm².", "rev-vdW-DF2": -3.05, "r²SCAN+rVV10": -3.03, "optB88-vdW": -3.0, "BEEF-vdW": -2.82}, {"member": "bare RuAl(110)", "note": "At 3.99 molecules per nm².", "rev-vdW-DF2": 0.11, "r²SCAN+rVV10": 0.2, "optB88-vdW": 0.17, "BEEF-vdW": 0.28}, {"member": "bare Ta(110)", "note": "At 4.35 molecules per nm². ", "rev-vdW-DF2": -3.47, "r²SCAN+rVV10": -3.73, "optB88-vdW": -3.42, "BEEF-vdW": -3.23}, {"member": "bare TiN(100)", "note": "At 4.48 molecules per nm².", "rev-vdW-DF2": 0.73, "r²SCAN+rVV10": 0.91, "optB88-vdW": 0.77, "BEEF-vdW": 0.88}, {"member": "bare W(110)", "note": "At 4.72 molecules per nm². ", "rev-vdW-DF2": -3.47, "r²SCAN+rVV10": -3.59, "optB88-vdW": -3.43, "BEEF-vdW": -3.34}], "agreement": {"margin": 0.3, "all methods": {"on_each_member's_sign": {"agree": 14, "disagree": 0, "too_close_to_tell": 2}, "on_each_pair's_order": {"agree": 105, "disagree": 0, "too_close_to_tell": 15}}, "r²SCAN+rVV10 against rev-vdW-DF2": {"on_each_member's_sign": {"agree": 15, "disagree": 0, "too_close_to_tell": 1}, "on_each_pair's_order": {"agree": 106, "disagree": 0, "too_close_to_tell": 14}, "mean_difference": 0.000625, "mean_absolute_difference_as_percent_of_the_mean_size": 5.4, "mean_absolute_difference_in_changes_between_members_as_percent_of_their_mean_size": 9.6}, "optB88-vdW against rev-vdW-DF2": {"on_each_member's_sign": {"agree": 15, "disagree": 0, "too_close_to_tell": 1}, "on_each_pair's_order": {"agree": 106, "disagree": 0, "too_close_to_tell": 14}, "mean_difference": 0.0375, "mean_absolute_difference_as_percent_of_the_mean_size": 2.2, "mean_absolute_difference_in_changes_between_members_as_percent_of_their_mean_size": 1.6}, "BEEF-vdW against rev-vdW-DF2": {"on_each_member's_sign": {"agree": 14, "disagree": 0, "too_close_to_tell": 2}, "on_each_pair's_order": {"agree": 107, "disagree": 0, "too_close_to_tell": 13}, "mean_difference": 0.188, "mean_absolute_difference_as_percent_of_the_mean_size": 10.6, "mean_absolute_difference_in_changes_between_members_as_percent_of_their_mean_size": 4.3}}}]}